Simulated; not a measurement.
{"formula": "Rb2AsH", "space_group": "Cmcm", "property": "orbital make-up of the electronic states", "method": {"name": "r²SCAN+rVV10, with Löwdin's projections of the states", "program": "our DFT code", "known_error": "In our tests on 61 crystals, our DFT code and VASP agreed within 0.05 eV on a centre and 1 point on a share nine times in ten, but another choice of orbitals often changes a share by 10 to 60% of itself, and typically moves a centre by 0.1 eV, or by 0.3 for an early metal's d and 0.7 for a metal's p."}, "notes": ["Our DFT code projects the states on free atoms' orbitals, made orthogonal by Löwdin's method, and our own script averages over energy, so counts and shares are approximate.", "A shell's centre is the mean energy of the middle 80% of its filled states, over all its element's atoms, and its marks are the means around their 10% and 90% points. Its count includes its share of the bonds, so a formally empty shell has one too.", "Energies are from the valence-band top, and states are counted down to −12 eV, or −17 for Rb 4p, As 4s and As 4p. A shell may have gaps between its marks, so its centre is a mean and needn't be a level. Weight in a distant band can pull a mark far out, and the centre too.", "The shares of the highest filled and the lowest empty state are means over any states that are degenerate with them. Those within 0.3 eV can differ, since a flatter band nearby can outweigh that state.", "These states are calculated without spin–orbit coupling, which would split Rb 4p.", "The remaining notes are on the crystal's structure and ground state.", "The gap in r²SCAN+rVV10 is typically 20 to 30% too narrow, by our tests."], "caution": "Some of these results are doubtful; see the notes after them.", "values": {"filled_shells": {"Rb 4p": {"electrons_per_atom": 6.0, "centre_eV": -11.69, "lower_mark_eV": -11.9, "upper_mark_eV": -11.5}, "As 4s": {"electrons_per_atom": 1.7, "centre_eV": -9.13, "lower_mark_eV": -10.4, "upper_mark_eV": -3.7}, "As 4p": {"electrons_per_atom": 4.4, "centre_eV": -0.91, "lower_mark_eV": -3.7, "upper_mark_eV": -0.1}, "H 1s": {"electrons_per_atom": 1.1, "centre_eV": -5.92, "lower_mark_eV": -10.1, "upper_mark_eV": -3.5}}, "shares_within_0.3_eV_of_the_valence_band_top_percent": {"As 4p": 92, "the rest": 8}, "shares_within_0.3_eV_of_the_conduction_band_bottom_percent": {"As 4s": 18, "As 4p": 8, "H 1s": 1, "the rest": 74}, "shares_of_the_highest_filled_state_percent": {"As 4p": 96, "the rest": 4}, "shares_of_the_lowest_empty_state_percent": {"As 4s": 19, "As 4p": 2, "H 1s": 1, "the rest": 78}}, "structure": {"cell": {"a": 8.435, "b": 7.905, "c": 8.433}, "sites": [["Rb", "8e", 0.2493, 0, 0], ["As", "4c", 0, 0.2528, 0.25], ["H", "4c", 0, 0.0576, 0.25]], "relaxed_in": "r²SCAN+rVV10", "starting_structure": "a guess, made by putting other elements into another crystal's structure, and relaxing or resizing it with learned potentials"}, "ground_state": {"method": "r²SCAN+rVV10", "program": "our DFT code", "energy_above_hull_meV_per_atom": 0, "magnetic_order": "none"}, "notes_on_the_results": {"notes": ["The highest energy at which Rb 4p holds most of the states is −11.40 eV, and the next band begins 1.40 eV above that.", "The rest of the states lies in shells that aren't named, such as most elements' outer s, or in no orbital, as between the atoms. At the conduction-band bottom it is so large that the named shells are a poor description. Most metals' empty p shells aren't projected on, so their neighbours' counts and shares take in part of that weight."]}, "run_times": {"this_property": ["Our DFT code, r²SCAN+rVV10 single point with density of states (8 atoms, 75 k-points, 700-point k-mesh for the density of states): 12 s on 16 vCPUs (AMD EPYC)."]}}